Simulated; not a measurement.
{"material": "P-4m2 CdZnTe₂(100) [zincblende (110)] on F-43m SiC(110)", "family": "junctions of semiconductors and insulators", "design": {"substrate": "SiC", "film": "CdZnTe2", "fit": 1}, "method": "One abrupt interface between two stoichiometric slabs in vacuum, at 0 K, with the film strained to the substrate. Indices are on the axes of each space group's standard setting. Each crystal was relaxed beforehand in r²SCAN+rVV10 in VASP. The learned potential PET-MAD ranked its faces and endings, and with D3 chose the arrangement, and but for magnetic metals and some other magnets set the film's thinning and inner displacements and each slab's far face, which DFT holds as they are. r²SCAN+rVV10 in our DFT code (PAW, 480 eV, dipole correction) relaxed up to 6 Å on each side of the interface, and the same atoms of each slab alone, for up to three pairs of endings. The values are those of the pair with the highest work of separation less the cost of its two cuts, which is the potential's less what the bare slabs gain in DFT. Band edges are those of the unstrained bulk crystals in HSE06, plus any spin–orbit shift from r²SCAN in VASP, lined up by the atoms' potentials in each slab's middle, and followed to the interface along any field there.", "check_against_measurements": {"summary": "The valence offsets were compared with published measurements on 103 pairs, whatever face was measured, and the conduction offsets on 40, many of them derived from measured gaps. They were 0.91 and 0.93 eV off (root mean square). Half of the valence offsets were within 0.38 eV, but 19 missed by over 1 eV, and the worst by 3.9 eV. Sorted afterwards, those with a face that is said to be made neutral by a partly filled plane, or with a warning of a field, did no better than predicting no change, and those with a gap of over 6 eV were about 1.2 eV off. The work and the dipole are unchecked. About a fifth of the library was added after this comparison: most of its magnets, ordered alloys and semimetals, every crystal of over 24 atoms, and those with Pr, Nd or a noble gas.", "properties": {"valence offset": {"bar": "missed, with a mean error in a change of 0.92 eV, against a bar of 0.35 and 1.76 for predicting no change", "least_change_taken_as_resolved": "0.95 eV"}, "conduction offset": {"bar": "missed, with a mean error in a change of 0.70 eV, against a bar of 0.35 and 1.42 for predicting no change", "least_change_taken_as_resolved": "0.95 eV"}}}, "known_limit": "Our DFT code often warns that a k-mesh, which is shifted off Γ, lacks the crystal's symmetry. For 107 bulk crystals with that warning, the HSE06 gaps were within 0.1 eV of VASP's. Its effect on the slabs is untested.", "warnings": ["Under this face, CdZnTe₂'s ordered cell has planes with unlike shares of Cd and Zn, where a random alloy's are alike. So its bare levels and the values belong to this ordering and ending, and needn't be the alloy's.", "CdZnTe₂ is a small ordered cell, which stands for a crystal whose mixed atoms are usually disordered. Its gap and band edges may differ from a random one's by a few tenths of an eV.", "Nothing tests how far the two crystals would react in time, or whether this interface could be grown. Other faces, endings or oxygen contents can give very different values."], "substrate": {"formula": "SiC", "space_group": "F-43m", "lattice_lengths_A": [4.35, 4.35, 4.35], "face": "(110)", "cells_in_the_ending": 1, "outer_planes_before_relaxing": "SiC, SiC at 1.5 Å", "on_the_relaxed_bare_face": "each element's outermost atom lies at a depth of 0.0 Å for C and 0.2 Å for Si", "hse06_gap_eV": 2.22, "r2scan_rvv10_gap_without_spin_orbit_coupling_eV": 1.68, "spin_orbit_coupling_included": false, "bare_ionisation_energy_eV": 6.72, "bare_electron_affinity_eV": 4.49}, "film": {"formula": "CdZnTe2", "space_group": "P-4m2", "lattice_lengths_A": [4.431, 4.431, 6.381], "face": "(100)", "cells_in_the_ending": 1, "outer_planes_before_relaxing": "ZnTe, CdTe at 2.2 Å", "on_the_relaxed_bare_face": "each element's outermost atom lies at a depth of 0.0 Å for Te, 0.9 Å for Zn and 2.4 Å for Cd", "note": "The lattice lengths are the unstrained crystal's, and the bare levels the strained film's.", "hse06_gap_eV": 1.53, "r2scan_rvv10_gap_without_spin_orbit_coupling_eV": 1.36, "spin_orbit_coupling_included": true, "bare_ionisation_energy_eV": 5.39, "bare_electron_affinity_eV": 3.86}, "fit": "1 cell of CdZnTe₂(100) on 2 of SiC(110), with [010] along [001], in 26.8 Å² and 68 atoms; the film is strained by −1.8% and −3.6% in the plane and +2.7% along its normal", "values": {"valence_offset_eV": 0.96, "conduction_offset_eV": 0.26, "work_of_separation_J_per_m2": 1.16, "shortest_distance_across_A": 2.05, "interface_dipole_eV": -0.37, "alignment": "staggered (type II), with the lower conduction edge in SiC and the higher valence edge in CdZnTe₂"}, "standard_errors": {"work_of_separation_J_per_m2": 0.02, "valence_offset_eV": 0.01, "conduction_offset_eV": 0.01, "interface_dipole_eV": 0.07, "shortest_distance_across_A": 0.1}, "definitions": {"valence_offset_eV": "The film's valence edge less the substrate's.", "conduction_offset_eV": "The film's conduction edge less the substrate's.", "work_of_separation_J_per_m2": "The energy to part the interface into two relaxed slabs, with the film still strained.", "shortest_distance_across_A": "The shortest distance between an atom of the substrate and one of the film.", "interface_dipole_eV": "How far joining raises the film's levels against the substrate's, from where a common vacuum level puts them.", "standard_errors": "Rough allowances for tied endings, a field in a slab, charge in r²SCAN's bands or a semimetal's gap on the k-mesh. They aren't statistical, and leave out the method's own error."}, "search": ["the learned potential PET-MAD, with D3's dispersion, relaxed 32 placings of 2 pairs of endings, and has a work of separation of 1.23 J/m² for this one", "SiC ends, before relaxing and in one cell of its face, in SiC, SiC at 1.5 Å", "CdZnTe₂ ends, before relaxing and in one cell of its face, in ZnTe, CdTe at 2.2 Å", "CdZnTe₂'s indices are on its ordered cell's axes, and its (100) is the (110) face of its parent zincblende"], "other_endings": ["in the same DFT with CdZnTe₂ ending in CdTe, ZnTe at 2.2 Å, which ranks 0.03 J/m² behind: valence offset +0.94 eV, conduction offset +0.25 eV, dipole −0.51 eV and work of separation 1.13 J/m², with a bare ionisation energy of 5.27 eV for CdZnTe₂ and Cd–C nearest across (its joined cell's furthest atom, of Si, moved 0.35 Å)", "another pair of endings ties with the first, in this ranking or in the potential's alone, so its values could have come first"], "bonding": "shortest distance across 2.05 Å (Zn–C, the film's atom first); contacts within 1.17 times their covalent radii and 0.7 Å of both atoms' shortest: Zn–C 3.7 per nm² at 2.05 Å, Te–Si 3.7 per nm² at 2.55 Å", "structure": {"cell_A": [[0.0, 4.35, 0.0], [-6.152, 0.0, 0.0], [0.0, 0.0, 53.76]], "symbols": "Si C Si C Si C Si C Si C Si C Si C Si C Si C Si C Si C Si C Si C Si C Si C Si C Si C Si C Si C Si C Si C Si C Si C Si C Cd Te Zn Te Cd Te Zn Te Cd Te Zn Te Cd Te Zn Te Cd Te Zn Te", "substrate_atoms": 48, "positions_from_the_learned_potential_A": [[-1.54, 1.95, 7.32], [-3.08, 1.13, 7.09], [-3.08, 0.0, 8.56], [-1.54, 3.29, 8.59], [-1.54, 2.17, 10.16], [-3.08, 1.08, 10.14], [-3.08, 0.0, 11.68], [-1.54, 3.27, 11.68], [-1.54, 2.18, 13.22], [-3.08, 1.09, 13.22], [-3.08, 0.0, 14.76], [-1.54, 3.26, 14.76], [-1.54, 2.18, 16.29], [-3.08, 1.09, 16.29], [-3.08, 0.0, 17.83], [-1.54, 3.26, 17.83], [-1.53, 2.18, 19.36], [-3.08, 1.09, 19.36], [-3.07, 4.35, 20.87], [-1.54, 3.26, 20.9], [-1.53, 2.18, 22.47], [-3.08, 1.12, 22.43], [-3.05, 4.13, 23.67], [-1.54, 3.28, 23.92], [-4.62, 1.95, 7.32], [-0.0, 1.13, 7.09], [-0.0, 0.0, 8.56], [-4.62, 3.29, 8.59], [-4.62, 2.17, 10.16], [-0.0, 1.08, 10.14], [-0.0, 0.0, 11.68], [-4.62, 3.27, 11.68], [-4.61, 2.18, 13.22], [0.0, 1.09, 13.22], [-6.15, 0.0, 14.76], [-4.61, 3.26, 14.76], [-4.61, 2.18, 16.29], [-6.15, 1.09, 16.29], [-6.15, 0.0, 17.83], [-4.61, 3.26, 17.83], [-4.62, 2.18, 19.37], [-6.15, 1.09, 19.37], [-0.0, 4.35, 20.91], [-4.62, 3.26, 20.92], [-4.63, 2.16, 22.47], [-0.0, 1.1, 22.46], [-0.04, 4.27, 23.92], [-4.61, 3.3, 23.97], [-2.03, 0.76, 45.94], [-3.52, 2.94, 46.67], [-4.6, 2.94, 44.29], [-6.08, 0.76, 44.2], [-1.57, 0.75, 41.96], [-3.29, 2.93, 41.96], [-4.65, 2.93, 39.68], [-6.11, 0.76, 39.68], [-1.57, 0.75, 37.41], [-3.29, 2.93, 37.41], [-4.65, 2.93, 35.13], [-6.11, 0.76, 35.13], [-1.57, 0.75, 32.86], [-3.29, 2.93, 32.86], [-4.65, 2.94, 30.58], [-6.09, 0.76, 30.61], [-1.67, 0.75, 28.45], [-3.31, 2.93, 28.3], [-4.59, 2.91, 25.98], [-6.06, 0.83, 26.29]], "relaxed_positions_A": [[-1.54, 1.95, 7.32], [-3.08, 1.13, 7.09], [-3.08, 0.0, 8.56], [-1.54, 3.29, 8.59], [-1.54, 2.17, 10.16], [-3.08, 1.08, 10.14], [-3.08, 0.0, 11.68], [-1.54, 3.27, 11.68], [-1.54, 2.18, 13.22], [-3.08, 1.09, 13.22], [-3.08, 0.0, 14.76], [-1.54, 3.26, 14.76], [-1.54, 2.18, 16.29], [-3.08, 1.09, 16.29], [-3.08, 0.0, 17.83], [-1.54, 3.26, 17.83], [-1.53, 2.18, 19.37], [-3.08, 1.09, 19.37], [-3.07, 4.34, 20.89], [-1.53, 3.26, 20.9], [-1.54, 2.18, 22.48], [-3.08, 1.11, 22.44], [-3.05, 4.15, 23.71], [-1.55, 3.27, 23.95], [-4.62, 1.95, 7.32], [-0.0, 1.13, 7.09], [-0.0, 0.0, 8.56], [-4.62, 3.29, 8.59], [-4.62, 2.17, 10.16], [-0.0, 1.08, 10.14], [-0.0, 0.0, 11.68], [-4.62, 3.27, 11.68], [-4.61, 2.18, 13.22], [0.0, 1.09, 13.22], [-6.15, 0.0, 14.76], [-4.61, 3.26, 14.76], [-4.61, 2.18, 16.29], [-6.15, 1.09, 16.29], [-6.15, 0.0, 17.83], [-4.61, 3.26, 17.83], [-4.62, 2.18, 19.38], [-6.15, 1.09, 19.38], [-0.0, 4.35, 20.92], [-4.62, 3.26, 20.92], [-4.62, 2.17, 22.48], [-0.0, 1.11, 22.47], [-0.05, 4.27, 23.93], [-4.61, 3.31, 23.99], [-2.04, 0.76, 45.99], [-3.52, 2.93, 46.72], [-4.6, 2.93, 44.34], [-6.08, 0.75, 44.25], [-1.57, 0.74, 42.01], [-3.3, 2.92, 42.01], [-4.66, 2.92, 39.74], [-6.11, 0.75, 39.73], [-1.57, 0.74, 37.46], [-3.3, 2.92, 37.46], [-4.66, 2.92, 35.18], [-6.11, 0.75, 35.18], [-1.57, 0.74, 32.91], [-3.3, 2.92, 32.91], [-4.65, 2.92, 30.62], [-6.1, 0.75, 30.66], [-1.67, 0.73, 28.49], [-3.32, 2.91, 28.33], [-4.61, 2.87, 25.99], [-6.07, 0.78, 26.33]], "largest_force_eV_per_A": 0.013}, "run_times": ["structure search with the learned potential PET-MAD and D3 (68 atoms): 234 s on 16 vCPUs (AMD EPYC).", "r²SCAN+rVV10 potentials and edges of a bulk crystal in our DFT code, 2 runs (2 to 4 atoms): 5 to 6 s each on 16 vCPUs (AMD EPYC, Intel Xeon).", "HSE06 band edges of a bulk crystal in our DFT code, 2 runs (2 to 4 atoms): 8 s each on 16 vCPUs (AMD EPYC, Intel Xeon).", "r²SCAN+rVV10 relaxation of a slab in our DFT code, 5 runs (20 to 68 atoms): 22 to 137 s each on 16 vCPUs (AMD EPYC).", "r²SCAN+rVV10 single point of a slab in our DFT code, 5 runs (20 to 68 atoms): 13 to 147 s each on 16 vCPUs (AMD EPYC)."]}